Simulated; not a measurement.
{"property": "nucleation of a metal on a surface: a small cluster, flat against heaped", "metal": "Ta", "atoms": 5, "substrate": "Cu(100)", "series": ["Ta clusters on Cu(100), by the number of atoms", "Clusters of 5 atoms on Cu(100), by the metal", "Clusters of 5 Ta atoms, by the substrate"], "slab": "The slab was cut from the bulk crystal, and its lowest 32 atoms are held. Its cell has 80 atoms.", "method": "Plane-wave PAW DFT, with a dipole correction, a 3×3 k-mesh and 0.15 eV of Gaussian smearing, from which the energies are extrapolated to none. r²SCAN+rVV10 (cutoff 450 eV) chose the structures. RPBE (420 eV) and PBEsol (420 eV) relaxed those again wherever they give a value, with no wider search. Each of these has its own lattice constant. In the DFT code each final energy had a search for lower electronic states with collinear spins, which doesn't try every magnetic order. There is no spin–orbit, zero-point or thermal term, and no vibrations were calculated. The free atom is in each method's lowest state, which needn't be the real atom's.", "search": "The learned potentials PET-MAD-S v1.6.0 and PET-OMat-S v1.0.0 (with D3) relaxed 200 random, grown and altered starts, and any that split or came within 4.3 Å of its periodic image was dropped. r²SCAN+rVV10 at 450 eV on a 2×2 k-mesh shifted off Γ began to relax 6 of their low structures, and went on with 4, of which 3 had the full settings. A potential also chose some of the relaxations' steps, but every structure here ends on DFT's own forces (at most 0.06 eV/Å, or 0.08 in the other relaxed methods).", "definitions": "A cluster is heaped if an atom sits on top of others, or stands over 1.2 Å above one and clearly further from the slab, so an upright one counts. Any other is called flat, and can be tilted, puckered or even three-dimensional. Either may be a saddle. One under which a bond of the slab has parted counts apart, as reacted. Reactions, alloying and defects weren't searched for. But for their difference, the energies are of the lower of flat and heaped, and a positive binding is a gain.", "known_errors": "This method missed our own marks against measurements. In r²SCAN+rVV10, dimers' binding on metals had a median error of 47% (0.09 eV; always guessing the measured median gives 34%), too strong in 6 of 14, with the right sign in 10 of 11 changes over 0.1 eV. Lone atoms' binding, nearly all on metals, had a median error of 26% (0.53 eV; always guessing the measured median gives 15%), too strong in 21 of 26, with the right sign in 48 of 62 changes over 0.1 eV. Whether the flat cluster of six is the lower gave the observed wetting in 50 of 59 pairs, and wrongly said 'wets' in 9 and 'does not wet' in 0, while guessing that metals alone are wetted gets 50. No nitride, silica or passivated face was among these. A search of twice the effort from another seed, on 25 random pairs of this sort, ended over 0.1 eV lower for 8 of 129 structures and as much higher for 1 (by at most 1.2 eV, or 11% of that one's binding against free atoms). It found 6 forms that the first hadn't, and missed 3. With a denser mesh (and a metal one layer thicker) or a wider sheet, the binding per atom of 12 clusters of four against free atoms moved by at most 0.09 eV (2%). Heaped less flat moved by at most 0.11 eV (10% of its mean size), but for one case whose new search missed the lowest heap, by 2.0 eV.", "energies_eV": {"heaped less flat, for the whole cluster (positive if flat is lower)": {"r²SCAN+rVV10": -0.34, "RPBE": -0.71, "PBEsol": -0.35}, "binding per atom, against lone adatoms": {"r²SCAN+rVV10": 1.89, "RPBE": 1.98, "PBEsol": 1.92}, "binding of the last atom, against a lone adatom": {"r²SCAN+rVV10": 2.09, "RPBE": 2.4, "PBEsol": 2.11}, "energy per atom over the bulk metal": {"r²SCAN+rVV10": 1.82, "RPBE": 1.68, "PBEsol": 1.75}, "binding per atom, against free atoms": {"r²SCAN+rVV10": 6.49, "RPBE": 5.79, "PBEsol": 7.18}, "binding against two clusters, of 3 and 2 atoms": {"r²SCAN+rVV10": 2.7, "RPBE": 2.91, "PBEsol": 2.73}}, "agreement_on_the_sign": {"heaped less flat, for the whole cluster (positive if flat is lower)": "all 3 methods agree", "binding per atom, against lone adatoms": "all 3 methods agree"}, "structures_in_r²SCAN+rVV10": {"surface_cell_ang": [[10.07, 0.0], [0.0, 10.07]], "flat": {"shape": "planar", "raised_atoms": 0, "distances_between_neighbours_ang": [2.5, 2.53, 2.54, 2.55, 2.65, 2.75, 2.9], "each_atom's_nearest_in_the_slab_ang": ["Cu 2.51, Cu 2.54, Cu 2.61, Cu 2.82", "Cu 2.68, Cu 2.72, Cu 2.75, Cu 3.06", "Cu 2.58, Cu 2.59, Cu 2.78", "Cu 2.46, Cu 2.59, Cu 2.63, Cu 2.80", "Cu 2.54, Cu 2.67, Cu 2.82"], "heights_over_the_clean_slab's_highest_atom_but_H_ang": [1.88, 2.14, 1.98, 1.89, 2.11], "largest_move_of_a_slab_atom_but_H_ang": 0.18, "bader_charge_e": 1.75, "atoms'_Hirshfeld_moments_muB": [0.4, 0.3, 0.1, 0.5, 0.1], "moment_of_the_cell_muB": 1.5, "work_function_eV": 3.86, "binding_within_the_cluster_lifted_off_and_frozen_eV": 17.87, "binding_of_that_frozen_cluster_to_the_slab_eV": 14.24, "distance_to_its_periodic_image_ang": 5.1, "atoms_from_its_middle_ang": ["Ta 2.29 1.15 -0.12", "Ta -0.23 1.03 0.13", "Ta -0.94 -1.52 -0.02", "Ta -2.70 0.58 -0.11", "Ta 1.59 -1.24 0.11"], "nearest_slab_atoms_ang": ["Cu -1.72 -0.33 -2.17", "Cu 3.42 2.31 -2.04", "Cu 0.77 -0.22 -2.07", "Cu 3.36 -0.33 -1.89", "Cu -1.81 -2.85 -2.06", "Cu -4.25 -0.35 -1.96", "Cu 0.84 2.36 -1.93", "Cu -1.69 2.26 -1.85", "Cu 0.70 -2.77 -1.88", "Cu -4.19 2.16 -1.88", "Cu 3.22 -2.80 -1.89"]}, "heaped": {"shape": "three-dimensional", "raised_atoms": 1, "distances_between_neighbours_ang": [2.54, 2.54, 2.64, 2.64, 2.64, 2.64, 2.79, 2.79, 3.31], "each_atom's_nearest_in_the_slab_ang": ["Cu 2.59, Cu 2.65, Cu 2.65, Cu 2.88", "Cu 2.57, Cu 2.67, Cu 2.67, Cu 2.71", "Cu 2.57, Cu 2.67, Cu 2.67, Cu 2.71", "Cu 2.59, Cu 2.65, Cu 2.65, Cu 2.88", "Cu 3.90"], "heights_over_the_clean_slab's_highest_atom_but_H_ang": [2.0, 1.95, 1.95, 2.0, 3.88], "largest_move_of_a_slab_atom_but_H_ang": 0.12, "bader_charge_e": 1.65, "atoms'_Hirshfeld_moments_muB": [0.0, 0.2, -0.2, 0.0, 0.0], "moment_of_the_cell_muB": 0.0, "work_function_eV": 3.44, "binding_within_the_cluster_lifted_off_and_frozen_eV": 20.84, "binding_of_that_frozen_cluster_to_the_slab_eV": 11.61, "distance_to_its_periodic_image_ang": 7.4, "atoms_from_its_middle_ang": ["Ta 1.46 1.46 -0.36", "Ta 1.17 -1.17 -0.40", "Ta -1.17 1.17 -0.40", "Ta -1.46 -1.46 -0.36", "Ta 0.00 0.00 1.52"], "nearest_slab_atoms_ang": ["Cu 0.00 0.00 -2.37", "Cu -2.59 -2.59 -2.39", "Cu 2.59 2.59 -2.39", "Cu -2.60 -0.05 -2.29", "Cu -0.05 -2.60 -2.29", "Cu 0.05 2.60 -2.29", "Cu 2.60 0.05 -2.29", "Cu -2.50 2.50 -2.36", "Cu 2.50 -2.50 -2.36"]}}, "lone_adatom": {"binding_against_the_free_atom_eV": {"r²SCAN+rVV10": 4.6, "RPBE": 3.81, "PBEsol": 5.26}, "in_r²SCAN+rVV10": {"each_atom's_nearest_in_the_slab_ang": ["Cu 2.45, Cu 2.45, Cu 2.45, Cu 2.45"], "heights_over_the_clean_slab's_highest_atom_but_H_ang": [1.65], "largest_move_of_a_slab_atom_but_H_ang": 0.08, "bader_charge_e": 0.67, "atoms'_Hirshfeld_moments_muB": [1.3], "moment_of_the_cell_muB": 1.7, "work_function_eV": 3.97}}, "free_atom's_unpaired_electrons": {"r²SCAN+rVV10": 3.0, "RPBE": 3.0, "PBEsol": 3.0}, "bulk_metal_cohesive_energy_eV": {"r²SCAN+rVV10": 8.31, "RPBE": 7.48, "PBEsol": 8.93}, "clean_slab_in_r²SCAN+rVV10": {"work_function_eV": 4.6}, "other_runs": "Those of the lone adatom, the clean slab and the other references are in this pair's record of two atoms, and each smaller cluster's in its own.", "run_times": ["search for a cluster's structures on the learned potential PET-MAD-S v1.6.0 (85 atoms): 290 s on 8 vCPUs (Intel Xeon).", "search for a cluster's structures on the learned potential PET-OMat-S v1.0.0 (85 atoms): 241 s on 8 vCPUs (Intel Xeon).", "r²SCAN+rVV10 points of a first look at a cluster (first steps chosen on PET-MAD-S v1.6.0, corrected to them), in the DFT code, 3 runs (85 atoms): 178 to 186 s each on 8 vCPUs (AMD EPYC 9755).", "r²SCAN+rVV10 points of a first look at a cluster (first steps chosen on PET-OMat-S v1.0.0, corrected to them), in the DFT code, 3 runs (85 atoms): 175 to 208 s each on 8 vCPUs (AMD EPYC 9755).", "r²SCAN+rVV10 points that relax a cluster (first steps chosen on PET-OMat-S v1.0.0, corrected to them), in the DFT code (85 atoms): 470 s on 8 vCPUs (Intel Xeon).", "r²SCAN+rVV10 points that relax a cluster, with the search for lower states (first steps chosen on PET-MAD-S v1.6.0, corrected to them), in the DFT code, 2 runs (85 atoms): 1,589 to 6,437 s each on 16 vCPUs (AMD EPYC, Intel Xeon).", "r²SCAN+rVV10 points that relax a cluster, with the search for lower states (first steps chosen on PET-OMat-S v1.0.0, corrected to them), in the DFT code (85 atoms): 2,361 s on 16 vCPUs (AMD EPYC).", "RPBE points that relax a cluster, with the search for lower states (first steps chosen on PET-MAD-S v1.6.0, corrected to them), in the DFT code, 2 runs (85 atoms): 630 to 1,868 s each on 16 vCPUs (AMD EPYC, Intel Xeon 6975P-C).", "PBEsol points that relax a cluster, with the search for lower states (first steps chosen on PET-MAD-S v1.6.0, corrected to them), in the DFT code, 2 runs (85 atoms): 477 to 1,653 s each on 16 vCPUs (Intel Xeon).", "r²SCAN+rVV10 single points of a cluster lifted off its slab, with the search for lower states, in the DFT code, 2 runs (5 atoms): 602 to 652 s each on 8 vCPUs (AMD EPYC 9755)."]}